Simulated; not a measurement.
{"title": "A surface atom hands back one end group and leaves with two (the surface: Ge(110), with one H on each top Ge atom; the site: 1; the atom's end groups: I₃; the atom's bonds to the solid: 1; the earlier steps: 2 × HI; the group that moves: I)", "sort": "a surface atom hands back one end group and leaves with two", "series": [{"series": "A surface atom hands back one end group and leaves with two (the atom's end groups: I₃; the atom's bonds to the solid: 1; the earlier steps: 2 × HI; the group that moves: I)", "what_changes": "the surface and its site", "here": "Ge(110), with one H on each top Ge atom; site 1; (*Ge)GeI₃"}, {"series": "A surface atom hands back one end group and leaves with two (the surface: Ge(110), with one H on each top Ge atom; the site: 1; the atom's end groups: X₃; the atom's bonds to the solid: 1; the earlier steps: 2 × HX; the group that moves: X)", "what_changes": "the halogen X", "here": "I"}], "method": "The structures were to be converged with r²SCAN+rVV10 on a slab, in VASP 6.6.1, after any search for them with a learned potential.", "no_result": "The step wasn't searched, since the product of the earlier step (*Ge)(*GeH)GeI₂ + HI(g) → (*Ge)GeI₃ + *GeH₂ rearranged as it relaxed. ", "run_times": ["r²SCAN+rVV10 relaxation in VASP, with the learned potential PET-MAD choosing the steps, 6 runs (84 to 88 atoms): 409 to 2,750 s each on 32 vCPUs (AMD EPYC, Intel Xeon).", "r²SCAN+rVV10 single point in VASP, after a rough start in RPBE, 6 runs (84 to 88 atoms): 251 to 2,674 s each on 32 vCPUs (AMD EPYC).", "search for the lowest product with the learned potential PET-MAD and D3(BJ), 3 runs (86 to 88 atoms): 158 to 231 s each on 16 vCPUs (AMD EPYC, Intel Xeon).", "r²SCAN+rVV10 relaxation of a molecule in VASP, with the learned potential PET-MAD choosing the steps (2 atoms): 52 s on 8 vCPUs (AMD EPYC).", "r²SCAN+rVV10 single point of a molecule in VASP, after a rough start in RPBE (2 atoms): 125 s on 8 vCPUs (AMD EPYC)."]}